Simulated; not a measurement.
{"material": "P6₃/mmc Cr₂AlC(0001) on P4₂/mnm SnO₂(101)", "family": "metals on semiconductors and insulators", "design": {"substrate": "SnO2", "film": "Cr2AlC", "fit": 1}, "method": "One abrupt interface between two stoichiometric slabs in vacuum, at 0 K, with the film strained to the substrate. Indices are on the axes of each space group's standard setting. Each crystal was relaxed beforehand in r²SCAN+rVV10 in VASP. The learned potential PET-MAD ranked its faces and endings, and with D3 chose the arrangement, and but for magnetic metals and some other magnets set the film's thinning and inner displacements and each slab's far face, which DFT holds as they are. r²SCAN+rVV10 in our DFT code (PAW, 480 eV, dipole correction) relaxed up to 6 Å on each side of the interface, and the same atoms of each slab alone, for up to three pairs of endings. The values are those of the pair with the highest work of separation less the cost of its two cuts, which is the potential's less what the bare slabs gain in DFT. Band edges are those of the unstrained bulk crystals in HSE06, plus any spin–orbit shift from r²SCAN in VASP, lined up by the atoms' potentials in each slab's middle, and followed to the interface along any field there.", "check_against_measurements": {"summary": "The barriers were compared with published measurements on 249 pairs, whatever face was measured and with a pair's two barriers related by its measured gap, and were 0.45 eV off for electrons and 0.53 for holes (root mean square), with the largest misses on wide gaps. Their differences between two substrates under one metal beat predicting none, though for electrons only narrowly without the gaps of over 5 eV, but those between two metals on one substrate didn't: they were 0.44 eV off against 0.38, though 70% of those measured at 0.2 eV or more had the right sign. The works were compared with those of 62 pairs, mostly from liquid drops on ceramics or glass and then raised by 28% (the median by which the solid metals' calculated surface energies exceed their liquids' measured surface tensions), and were 0.76 J/m² too high on average, most of all on nitrides, SiC and diamond, and their differences were worse than predicting none (1.04 against 0.54 J/m²). The dipole is unchecked. Where two metals' barriers were calculated to differ by 0.65 eV or more, the measured difference was typically a third of that, so a ranking of metals is the calculation's, and may not hold in real contacts. The 25 electron barriers that were calculated at 0.6 eV or less, with 1.5 eV or more for holes, were 0.5 eV too low on average. About a fifth of the library was added after this comparison: most of its magnets, ordered alloys and semimetals, every crystal of over 24 atoms, and those with Pr, Nd or a noble gas. Eleven electron barriers with those metals, seven of them Cr's, were then 0.77 eV off, or 0.43 without Cr on BN, which was 2.2 eV too low. Three more were stopped unfinished.", "properties": {"electron barrier": {"bar": "missed, with an error in a change of substrate of 0.63 eV, against a bar of 0.40 and 1.31 for predicting no change", "least_change_taken_as_resolved": "0.65 eV"}, "hole barrier": {"bar": "missed, with an error in a change of substrate of 0.80 eV, against a bar of 0.40 and 1.71 for predicting no change", "least_change_taken_as_resolved": "0.8 eV"}}, "failed": {"a barrier's change between two metals on one substrate": "an error of 0.44 eV, against a bar of 0.40 and 0.38 for predicting no change", "work of separation": "an error in a change of 1.04 J/m², against a bar of 0.45 and 0.54 for predicting no change"}}, "known_limit": "Against measurements of liquid metals on crystals with a gap, this method's works of separation did worse than predicting no change. They are those of ideal, clean faces, and can be many times the measured ones, above all on diamond, SiC and nitrides.", "warnings": ["Cr₂AlC is taken to have no magnetic order, and so has no spin here, whether or not r²SCAN would give it a moment.", "Nothing tests how far the two crystals would react in time, or whether this interface could be grown. Other faces, endings or oxygen contents can give very different values."], "caution": "Some of these results are doubtful; see the notes after them.", "substrate": {"formula": "SnO2", "space_group": "P4_2/mnm", "lattice_lengths_A": [4.752, 4.752, 3.205], "face": "(101)", "cells_in_the_ending": 1, "outer_planes_before_relaxing": "O₂, Sn₂ at 0.8 Å, O₂ at 1.6 Å, O₂ at 2.7 Å", "on_the_relaxed_bare_face": "each element's outermost atom lies at a depth of 0.0 Å for O and 0.9 Å for Sn", "hse06_gap_eV": 2.85, "r2scan_rvv10_gap_without_spin_orbit_coupling_eV": 1.75, "spin_orbit_coupling_included": true, "bare_ionisation_energy_eV": 8.7, "bare_electron_affinity_eV": 5.85}, "film": {"formula": "Cr2AlC", "space_group": "P6_3/mmc", "lattice_lengths_A": [2.824, 2.824, 12.603], "face": "(0001)", "cells_in_the_ending": 1, "outer_planes_before_relaxing": "Al, Cr at 2.1 Å", "on_the_relaxed_bare_face": "each element's outermost atom lies at a depth of 0.0 Å for Al, 2.1 Å for Cr and 3.2 Å for C", "note": "The lattice lengths are the unstrained crystal's, and the bare levels the strained film's.", "bare_work_function_eV": 4.5}, "fit": "4 cells of Cr₂AlC(0001) on 1 of SnO₂(101), with [1-100] along [010], in 27.2 Å² and 74 atoms; the film is strained by +1.5% and −2.9% in the plane and +0.3% along its normal", "values": {"electron_barrier_eV": -0.2, "hole_barrier_eV": 3.05, "work_of_separation_J_per_m2": 4.08, "shortest_distance_across_A": 1.83, "interface_dipole_eV": -1.15}, "standard_errors": {"electron_barrier_eV": 0.2, "hole_barrier_eV": 0.2, "interface_dipole_eV": 0.2}, "definitions": {"electron_barrier_eV": "The substrate's conduction edge less the Fermi level.", "hole_barrier_eV": "The Fermi level less the substrate's valence edge.", "work_of_separation_J_per_m2": "The energy to part the interface into two relaxed slabs, with the film still strained.", "shortest_distance_across_A": "The shortest distance between an atom of the substrate and one of the film.", "interface_dipole_eV": "How far joining raises the film's levels against the substrate's, from where a common vacuum level puts them.", "standard_errors": "Rough allowances for tied endings, a field in a slab, charge in r²SCAN's bands or a semimetal's gap on the k-mesh. They aren't statistical, and leave out the method's own error."}, "search": ["the learned potential PET-MAD, with D3's dispersion, relaxed 32 placings of 2 pairs of endings, and has a work of separation of 4.03 J/m² for this one", "SnO₂ ends, before relaxing and in one cell of its face, in O₂, Sn₂ at 0.8 Å, O₂ at 1.6 Å, O₂ at 2.7 Å", "Cr₂AlC ends, before relaxing and in one cell of its face, in Al, Cr at 2.1 Å"], "other_endings": ["in the same DFT with Cr₂AlC ending in Cr, C at 1.1 Å, Cr at 2.1 Å, which ranks 0.47 J/m² behind: electron barrier −0.13 eV, hole barrier 2.99 eV, dipole −0.96 eV and work of separation 3.68 J/m², with a bare work function of 4.75 eV for Cr₂AlC and Cr–O nearest across (its joined cell's furthest atom, of O, moved 1.28 Å; less sure, for charge in r²SCAN's own bands, a negative barrier, a rearranged joined cell and the start of a reaction or of mixing)"], "bonding": "shortest distance across 1.83 Å (Al–O, the film's atom first); contacts within 1.17 times their covalent radii and 0.7 Å of both atoms' shortest: Al–O 22.0 per nm² at 1.83–1.88 Å", "structure": {"cell_A": [[4.752, 0.0, 0.0], [0.0, 5.732, 0.0], [0.0, 0.0, 44.8]], "symbols": "O O Sn Sn O O O O Sn Sn O O O O Sn Sn O O O O Sn Sn O O O O Sn Sn O O O O Sn Sn O O O O Sn Sn O O Cr C Cr Al Cr C Cr Al Cr C Cr Al Cr C Cr Al Cr C Cr Al Cr C Cr Al Cr C Cr Al Cr C Cr Al", "substrate_atoms": 42, "positions_from_the_learned_potential_A": [[1.49, 3.85, 7.2], [0.88, 0.99, 7.21], [0.18, 5.09, 8.08], [2.19, 2.23, 8.08], [3.29, 0.51, 8.78], [3.84, 3.38, 8.78], [1.46, 2.03, 9.96], [0.92, 4.89, 9.96], [4.72, 3.22, 10.69], [2.41, 0.36, 10.68], [3.3, 4.43, 11.5], [3.82, 1.57, 11.51], [1.45, 0.23, 12.53], [0.92, 3.1, 12.53], [0.0, 1.44, 13.35], [2.38, 4.3, 13.35], [3.3, 2.64, 14.16], [3.83, 5.51, 14.16], [1.45, 4.17, 15.19], [0.92, 1.31, 15.19], [0.0, 5.38, 16.0], [2.38, 2.51, 16.0], [3.3, 0.85, 16.81], [3.83, 3.71, 16.81], [1.45, 2.38, 17.85], [0.92, 5.25, 17.85], [0.0, 3.58, 18.66], [2.38, 0.72, 18.66], [3.3, 4.79, 19.47], [3.83, 1.92, 19.47], [1.47, 0.58, 20.53], [0.91, 3.44, 20.52], [4.74, 1.77, 21.3], [2.39, 4.63, 21.29], [3.32, 3.0, 22.16], [3.8, 0.14, 22.17], [1.51, 4.52, 23.16], [0.85, 1.66, 23.19], [0.05, 5.66, 23.99], [2.32, 2.82, 23.98], [2.53, 0.07, 25.95], [4.17, 2.93, 26.49], [1.81, 4.36, 37.6], [0.21, 4.36, 36.57], [1.0, 0.07, 35.47], [1.77, 4.36, 33.36], [1.0, 0.06, 31.24], [0.22, 4.38, 30.17], [1.82, 4.36, 29.09], [1.05, 0.06, 27.09], [1.81, 1.5, 37.6], [0.21, 1.5, 36.57], [1.0, 2.93, 35.47], [1.77, 1.49, 33.36], [0.99, 2.93, 31.25], [0.22, 1.48, 30.17], [1.82, 1.5, 29.09], [1.11, 2.93, 27.14], [4.18, 0.06, 37.6], [2.59, 0.06, 36.57], [3.37, 1.5, 35.47], [4.15, 0.06, 33.36], [3.37, 1.49, 31.25], [2.6, 0.06, 30.16], [4.17, 0.06, 29.05], [3.31, 1.38, 26.99], [4.18, 2.93, 37.6], [2.59, 2.93, 36.57], [3.37, 4.36, 35.47], [4.15, 2.93, 33.36], [3.37, 4.37, 31.25], [2.58, 2.93, 30.19], [4.18, 2.93, 29.16], [3.33, 4.48, 26.98]], "relaxed_positions_A": [[1.49, 3.85, 7.2], [0.88, 0.99, 7.21], [0.18, 5.09, 8.08], [2.19, 2.23, 8.08], [3.29, 0.51, 8.78], [3.84, 3.38, 8.78], [1.46, 2.03, 9.96], [0.92, 4.89, 9.96], [4.72, 3.22, 10.69], [2.41, 0.36, 10.68], [3.3, 4.43, 11.5], [3.82, 1.57, 11.51], [1.45, 0.23, 12.53], [0.92, 3.1, 12.53], [0.0, 1.44, 13.35], [2.38, 4.3, 13.35], [3.3, 2.64, 14.16], [3.83, 5.51, 14.16], [1.45, 4.17, 15.19], [0.92, 1.31, 15.19], [0.0, 5.38, 16.0], [2.38, 2.51, 16.0], [3.3, 0.85, 16.81], [3.83, 3.71, 16.81], [1.45, 2.38, 17.85], [0.92, 5.25, 17.85], [0.0, 3.58, 18.66], [2.38, 0.72, 18.66], [3.3, 4.79, 19.47], [3.83, 1.92, 19.47], [1.45, 0.58, 20.5], [0.92, 3.45, 20.5], [4.73, 1.79, 21.3], [2.38, 4.65, 21.3], [3.31, 3.02, 22.15], [3.79, 0.15, 22.14], [1.48, 4.53, 23.15], [0.87, 1.66, 23.16], [0.02, 5.68, 23.98], [2.32, 2.82, 23.99], [2.61, 0.05, 26.18], [4.22, 2.91, 26.32], [1.85, 4.35, 37.77], [0.25, 4.35, 36.75], [1.04, 0.05, 35.64], [1.81, 4.35, 33.54], [1.05, 0.05, 31.44], [0.26, 4.36, 30.38], [1.86, 4.34, 29.28], [1.15, 0.05, 27.28], [1.85, 1.48, 37.77], [0.25, 1.49, 36.75], [1.04, 2.92, 35.64], [1.81, 1.48, 33.54], [1.05, 2.92, 31.48], [0.26, 1.47, 30.38], [1.86, 1.49, 29.28], [1.0, 2.91, 27.35], [4.22, 0.05, 37.77], [2.63, 0.05, 36.75], [3.41, 1.49, 35.64], [4.19, 0.05, 33.54], [3.42, 1.46, 31.46], [2.64, 0.05, 30.35], [4.24, 0.05, 29.25], [3.39, 1.45, 27.15], [4.22, 2.92, 37.77], [2.63, 2.92, 36.75], [3.41, 4.35, 35.64], [4.19, 2.92, 33.54], [3.42, 4.37, 31.46], [2.63, 2.92, 30.41], [4.23, 2.92, 29.41], [3.4, 4.38, 27.15]], "largest_force_eV_per_A": 0.036}, "notes_on_the_results": {"warnings": ["The Fermi level has reached r²SCAN's own conduction band, whose carriers hold it back, so the barriers are less sure. The edges are read just behind the relaxed atoms.", "A negative barrier's size isn't reliable, since the edges were corrected after the charge had settled, and the k-mesh misses the band's extremum. It means that there is little or no barrier, and that the other is about the gap.", "The joined cell has rearranged, moving an atom of O in SnO₂ by 2.0 Å, and another search could end elsewhere.", "The crystals have begun to react or mix, and the values include that. These atoms have lost at least half of their shortest bonds to their own crystal, and are bonded to the other: 2 O of SnO₂ (from Sn to Al)."]}, "run_times": ["structure search with the learned potential PET-MAD and D3 (74 atoms): 210 s on 16 vCPUs (AMD EPYC).", "r²SCAN+rVV10 potentials and edges of a bulk crystal in our DFT code (6 atoms): 6 s on 16 vCPUs (Intel Xeon).", "HSE06 band edges of a bulk crystal in our DFT code (6 atoms): 5 s on 16 vCPUs (AMD EPYC).", "r²SCAN+rVV10 relaxation of a slab in our DFT code, 5 runs (32 to 74 atoms): 77 to 349 s each on 16 vCPUs (Intel Xeon).", "r²SCAN+rVV10 single point of a slab in our DFT code, 5 runs (32 to 74 atoms): 43 to 186 s each on 16 vCPUs (Intel Xeon)."]}